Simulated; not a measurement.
{"property": "nucleation of a metal on a surface: a small cluster, flat against heaped", "metal": "Ru", "atoms": 5, "substrate": "Ru(0001)", "series": ["Ru clusters on Ru(0001), by the number of atoms", "Clusters of 5 atoms on Ru(0001), by the metal", "Clusters of 5 Ru atoms, by the substrate"], "slab": "The slab was cut from the bulk crystal, and its lowest 32 atoms are held. Its cell has 64 atoms.", "method": "Plane-wave PAW DFT, with a dipole correction, a 3×3 k-mesh and 0.15 eV of Gaussian smearing, from which the energies are extrapolated to none. r²SCAN+rVV10 (cutoff 450 eV) chose the structures. RPBE (420 eV) and PBEsol (420 eV) relaxed those again wherever they give a value, with no wider search. Each of these has its own lattice constant, with r²SCAN+rVV10's c/a. In the DFT code each final energy had a search for lower electronic states with collinear spins, which doesn't try every magnetic order. There is no spin–orbit, zero-point or thermal term, and no vibrations were calculated. The free atom is in each method's lowest state, which needn't be the real atom's.", "search": "The learned potentials PET-MAD-S v1.6.0 and PET-OMat-S v1.0.0 (with D3) relaxed 200 random, grown and altered starts, and any that split or came within 4.3 Å of its periodic image was dropped. r²SCAN+rVV10 at 450 eV on a 2×2 k-mesh shifted off Γ began to relax 21 of their low structures, and went on with 6, of which 2 had the full settings. A potential also chose some of the relaxations' steps, but every structure here ends on DFT's own forces (at most 0.06 eV/Å, or 0.08 in the other relaxed methods).", "definitions": "A cluster is heaped if an atom sits on top of others, or stands over 1.2 Å above one and clearly further from the slab, so an upright one counts. Any other is called flat, and can be tilted, puckered or even three-dimensional. Either may be a saddle. One under which a bond of the slab has parted counts apart, as reacted. Reactions, alloying and defects weren't searched for. But for their difference, the energies are of the lower of flat and heaped, and a positive binding is a gain.", "known_errors": "This method missed our own marks against measurements. In r²SCAN+rVV10, dimers' binding on metals had a median error of 47% (0.09 eV; always guessing the measured median gives 34%), too strong in 6 of 14, with the right sign in 10 of 11 changes over 0.1 eV. Lone atoms' binding, nearly all on metals, had a median error of 26% (0.53 eV; always guessing the measured median gives 15%), too strong in 21 of 26, with the right sign in 48 of 62 changes over 0.1 eV. Whether the flat cluster of six is the lower gave the observed wetting in 50 of 59 pairs, and wrongly said 'wets' in 9 and 'does not wet' in 0, while guessing that metals alone are wetted gets 50. No nitride, silica or passivated face was among these. A search of twice the effort from another seed, on 25 random pairs of this sort, ended over 0.1 eV lower for 8 of 129 structures and as much higher for 1 (by at most 1.2 eV, or 11% of that one's binding against free atoms). It found 6 forms that the first hadn't, and missed 3. With a denser mesh (and a metal one layer thicker) or a wider sheet, the binding per atom of 12 clusters of four against free atoms moved by at most 0.09 eV (2%). Heaped less flat moved by at most 0.11 eV (10% of its mean size), but for one case whose new search missed the lowest heap, by 2.0 eV.", "doubts": ["Some of these results are doubtful; see the notes after them."], "energies_eV": {"heaped less flat, for the whole cluster (positive if flat is lower)": {"r²SCAN+rVV10": 1.53, "RPBE": 1.26, "PBEsol": 1.59}, "binding per atom, against lone adatoms": {"r²SCAN+rVV10": 0.49, "RPBE": 0.42, "PBEsol": 0.57}, "binding of the last atom, against a lone adatom": {"r²SCAN+rVV10": 0.95, "RPBE": 0.79, "PBEsol": 1.02}, "energy per atom over the bulk metal": {"r²SCAN+rVV10": 0.92, "RPBE": 0.78, "PBEsol": 0.95}, "binding per atom, against free atoms": {"r²SCAN+rVV10": 5.75, "RPBE": 5.2, "PBEsol": 6.82}, "binding against two clusters, of 3 and 2 atoms": {"r²SCAN+rVV10": 1.21, "RPBE": 0.96, "PBEsol": 1.3}}, "agreement_on_the_sign": {"heaped less flat, for the whole cluster (positive if flat is lower)": "all 3 methods agree", "binding per atom, against lone adatoms": "all 3 methods agree"}, "structures_in_r²SCAN+rVV10": {"surface_cell_ang": [[10.79, 0.0], [5.39, 9.34]], "flat": {"shape": "planar", "raised_atoms": 0, "distances_between_neighbours_ang": [2.52, 2.52, 2.54, 2.55, 2.57, 2.58, 2.64], "each_atom's_nearest_in_the_slab_ang": ["Ru 2.50, Ru 2.51, Ru 2.57", "Ru 2.50, Ru 2.51, Ru 2.57", "Ru 2.49, Ru 2.53, Ru 2.53", "Ru 2.47, Ru 2.48, Ru 2.62", "Ru 2.47, Ru 2.48, Ru 2.62"], "heights_over_the_clean_slab's_highest_atom_but_H_ang": [2.02, 2.02, 2.02, 2.0, 2.0], "largest_move_of_a_slab_atom_but_H_ang": 0.11, "bader_charge_e": -0.11, "atoms'_Hirshfeld_moments_muB": [0.6, 0.6, 0.1, 1.0, 1.0], "moment_of_the_cell_muB": 3.2, "work_function_eV": 4.39, "binding_within_the_cluster_lifted_off_and_frozen_eV": 12.31, "binding_of_that_frozen_cluster_to_the_slab_eV": 16.45, "distance_to_its_periodic_image_ang": 5.6, "atoms_from_its_middle_ang": ["Ru 1.79 0.49 0.01", "Ru 0.47 -1.79 0.01", "Ru -0.75 0.44 0.00", "Ru -2.04 -1.79 -0.01", "Ru 0.53 2.67 -0.01"], "nearest_slab_atoms_ang": ["Ru -0.89 2.05 -1.93", "Ru -2.22 -0.25 -1.93", "Ru 1.95 2.05 -1.95", "Ru -0.80 -2.71 -1.95", "Ru 0.52 -0.30 -2.00", "Ru 3.24 -0.32 -1.96", "Ru 1.90 -2.64 -1.96", "Ru -3.55 -2.66 -1.97", "Ru 0.53 4.41 -1.97"]}, "heaped": {"shape": "three-dimensional", "raised_atoms": 1, "distances_between_neighbours_ang": [2.41, 2.44, 2.48, 2.48, 2.52, 2.52, 2.52, 2.52], "each_atom's_nearest_in_the_slab_ang": ["Ru 2.48, Ru 2.55, Ru 2.66", "Ru 2.44, Ru 2.64", "Ru 2.44, Ru 2.64, Ru 2.80", "Ru 2.48, Ru 2.55, Ru 2.66", "Ru 4.17"], "heights_over_the_clean_slab's_highest_atom_but_H_ang": [2.01, 2.14, 2.14, 2.01, 3.9], "largest_move_of_a_slab_atom_but_H_ang": 0.1, "bader_charge_e": 0.14, "atoms'_Hirshfeld_moments_muB": [0.5, 0.7, 0.7, 0.5, 1.4], "moment_of_the_cell_muB": 3.6, "work_function_eV": 4.21, "binding_within_the_cluster_lifted_off_and_frozen_eV": 13.98, "binding_of_that_frozen_cluster_to_the_slab_eV": 13.24, "distance_to_its_periodic_image_ang": 7.5, "atoms_from_its_middle_ang": ["Ru -1.66 -0.45 -0.43", "Ru 1.69 0.41 -0.30", "Ru 0.49 -1.67 -0.30", "Ru -0.44 1.67 -0.43", "Ru -0.07 0.04 1.46"], "nearest_slab_atoms_ang": ["Ru 0.83 1.10 -2.48", "Ru -0.54 -1.27 -2.48", "Ru -1.97 1.14 -2.40", "Ru 2.11 -1.22 -2.34", "Ru -3.31 -1.24 -2.37", "Ru -0.58 3.48 -2.37", "Ru 0.77 -3.53 -2.38", "Ru 3.45 1.10 -2.38"]}}, "lone_adatom": {"binding_against_the_free_atom_eV": {"r²SCAN+rVV10": 5.26, "RPBE": 4.78, "PBEsol": 6.24}, "in_r²SCAN+rVV10": {"each_atom's_nearest_in_the_slab_ang": ["Ru 2.38, Ru 2.38, Ru 2.38"], "heights_over_the_clean_slab's_highest_atom_but_H_ang": [1.73], "largest_move_of_a_slab_atom_but_H_ang": 0.15, "bader_charge_e": -0.03, "atoms'_Hirshfeld_moments_muB": [1.1], "moment_of_the_cell_muB": 2.0, "work_function_eV": 4.71}}, "free_atom's_unpaired_electrons": {"r²SCAN+rVV10": 4.0, "RPBE": 4.0, "PBEsol": 4.0}, "bulk_metal_cohesive_energy_eV": {"r²SCAN+rVV10": 6.67, "RPBE": 5.98, "PBEsol": 7.77}, "clean_slab_in_r²SCAN+rVV10": {"work_function_eV": 5.15}, "other_runs": "Those of the lone adatom, the clean slab and the other references are in this pair's record of two atoms, and each smaller cluster's in its own.", "notes_on_the_results": {"doubts": ["With 4 Ru a learned potential gave a lower structure that came too near its periodic image, such as an endless chain, so a larger cell may hold a lower and longer shape."]}, "run_times": ["search for a cluster's structures on the learned potential PET-MAD-S v1.6.0 (69 atoms): 588 s on 8 vCPUs (AMD EPYC).", "search for a cluster's structures on the learned potential PET-OMat-S v1.0.0 (69 atoms): 311 s on 8 vCPUs (AMD EPYC).", "r²SCAN+rVV10 points of a first look at a cluster (first steps chosen on PET-MAD-S v1.6.0, corrected to them), in the DFT code, 14 runs (69 atoms): 196 to 849 s each on 8 vCPUs (AMD EPYC).", "r²SCAN+rVV10 points of a first look at a cluster (first steps chosen on PET-OMat-S v1.0.0, corrected to them), in the DFT code, 7 runs (69 atoms): 204 to 494 s each on 8 vCPUs (AMD EPYC).", "r²SCAN+rVV10 points that relax a cluster (first steps chosen on PET-OMat-S v1.0.0, corrected to them), in the DFT code (69 atoms): 217 s on 8 vCPUs (AMD EPYC).", "r²SCAN+rVV10 points that relax a cluster (first steps chosen on PET-MAD-S v1.6.0, corrected to them), in the DFT code, 3 runs (69 atoms): 416 to 552 s each on 8 vCPUs (AMD EPYC).", "r²SCAN+rVV10 points that relax a cluster, with the search for lower states (first steps chosen on PET-OMat-S v1.0.0, corrected to them), in the DFT code, 2 runs (69 atoms): 1,148 to 1,294 s each on 16 vCPUs (AMD EPYC).", "RPBE points that relax a cluster, with the search for lower states (first steps chosen on PET-OMat-S v1.0.0, corrected to them), in the DFT code, 2 runs (69 atoms): 475 to 765 s each on 16 vCPUs (AMD EPYC).", "PBEsol points that relax a cluster, with the search for lower states (first steps chosen on PET-OMat-S v1.0.0, corrected to them), in the DFT code, 2 runs (69 atoms): 312 to 499 s each on 16 vCPUs (AMD EPYC).", "r²SCAN+rVV10 single points of a cluster lifted off its slab, with the search for lower states, in the DFT code, 2 runs (5 atoms): 415 to 429 s each on 8 vCPUs (AMD EPYC)."]}